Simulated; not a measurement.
{"formula": "ScAg2Ga", "space_group": "P6_3/mmc", "property": "plasma frequency and Fermi velocity", "method": {"name": "r²SCAN", "program": "The DFT code and BoltzTraP2 26.3.1", "known_error": "In our tests on 28 metals, its plasma frequencies missed the measured ones by 13% in the median and were mostly too high, most of all in the magnets Fe and FeSn, at 1.7 and 2.6 times the measured."}, "notes": ["BoltzTraP2 interpolated the bands from 135 irreducible k-points. The sums over the Fermi surface are at 300 K, without spin–orbit coupling. The plasma frequency is Drude's, unscreened. All electrons are taken to have one mean free path λ, which isn't calculated. Correlations that make electrons heavier are left out."], "structure": {"cell": {"a": 4.455, "c": 8.627}, "sites": [["Sc", "2c", "1/3", "2/3", 0.25], ["Ag", "4f", "1/3", "2/3", 0.588], ["Ga", "2a", 0, 0, 0]], "relaxed_in": "r²SCAN", "starting_structure": "a guess, made by putting other elements into a known structure and scaling its cell"}, "values": {"plasma_frequency_eV": 4.34, "rms_fermi_velocity_1e5_m_per_s": 4.81, "resistivity_times_mean_free_path_1e-16_ohm_m2": 13.8, "lowest_plasma_frequency_eV": 3.29, "highest_plasma_frequency_eV": 4.77, "resistivity_times_mean_free_path_along_best_axis_1e-16_ohm_m2": 12.2, "resistivity_times_mean_free_path_along_worst_axis_1e-16_ohm_m2": 18.5}, "ground_state": {"method": "r²SCAN", "program": "dft", "energy_above_hull_meV_per_atom": 110, "magnetic_order": "none"}, "notes_on_the_results": {"notes": ["The plasma frequency is 4.77 eV in the ab plane and 3.29 along c, with a root mean square of 4.34. On their own k-mesh, these sums have 0.58 states per eV and atom at the Fermi level.", "The resistivity times λ is 12.2 × 10⁻¹⁶ Ω m² in the ab plane and 18.5 along c, with a harmonic mean of 13.8.", "The remaining notes are on the crystal's structure and ground state.", "Another structure of this formula, one built by analogy with a form of ScAg₂Al, in space group Fm-3m, lies 40 meV per atom below the crystal."]}, "run_times": {"this_property": ["r²SCAN single point with band energies, 2 runs (8 atoms, 405 k-points): 14 s (bands at 64 k-points) and 29 s (bands at 135 k-points) on 4 vCPUs (Intel Xeon).", "r²SCAN single point with band energies (8 atoms, 405 k-points, bands at 320 k-points): 19 s on 16 vCPUs (Intel Xeon).", "BoltzTraP2, band interpolation and Boltzmann transport, 2 runs (8 atoms, 6 bands): 6 s (135 irreducible k-points) and 8 s (64 irreducible k-points) on 4 vCPUs (Intel Xeon).", "Together these used 8.9 vCPU-minutes."]}}